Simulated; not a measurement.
{"formula": "Fr2TcF7", "space_group": "C2/c", "property": "magnetic ground state among collinear orders", "method": {"name": "r²SCAN", "program": "dft", "known_error": "On insulators without a U in our tests, it told rightly whether a magnet has a net moment or is an antiferromagnet in 124 of 135, missed measured ordered moments by 0.4 μB on average, and gave an order to 9 of 22 that really have none."}, "notes": ["The moments are spins alone, and a site's is that within a sphere whose radius is about 0.4 of its atom's shortest bond. That holds only a third to three quarters of a 4d or 5d ion's spin.", "A label such as F4 counts that element's sites, in the structure's order.", "The values with spin–orbit coupling rest on a further run, with no atom moved and the spins started along c. All the others leave it out.", "Nearly all the compounds of Fr from which the hull is built are copies of like elements' compounds, so a missing competing phase is likelier than usual."], "caution": "Some of these results are doubtful; see the notes after them.", "structure": {"cell": {"a": 15.75, "b": 6.51, "c": 10.614, "beta": 134.49}, "sites": [["Fr", "8f", 0.1678, 0.0412, 0.2539], ["Tc", "4e", 0, 0.5256, 0.25], ["F", "4e", 0, 0.824, 0.25], ["F", "8f", 0.0675, 0.2827, 0.4015], ["F", "8f", 0.0742, 0.3841, 0.9809], ["F", "8f", 0.1513, 0.4684, 0.8198]], "relaxed_in": "r²SCAN", "starting_structure": "a guess, made by putting other elements into another crystal's structure, with its cell estimated from like compounds, by learned potentials and a fit to DFT's volumes"}, "values": {"magnetic_order": "antiferromagnetic", "kind_of_order_is_decided_in_this_method": false, "net_moment_μB_per_formula_unit": 0.0, "site_moments_μB": {"Tc": [1.16, -1.16], "F4": [0.08, -0.08]}, "with_spin_orbit": {"sizes_of_spin_moments_μB": {"Tc": 1.15}}, "without_it_on_the_same_k_points": {"sizes_of_spin_moments_μB": {"Tc": 1.16}}, "list_of_orders": [{"order": "spins opposed in none of the Tc–Tc pairs at 5.32 Å and all at 6.34 Å", "energy_meV_per_magnetic_atom": -0.2}, {"order": "the ground state's order (spins opposed in all of the Tc–Tc pairs at 5.32 Å and all at 6.34 Å)", "energy_meV_per_magnetic_atom": -0.1}, {"order": "spins opposed in half of the Tc–Tc pairs at 5.32 Å and none at 6.34 Å", "energy_meV_per_magnetic_atom": -0.1}, {"order": "spins opposed in none of the Tc–Tc pairs at 5.32 Å and half at 6.34 Å", "energy_meV_per_magnetic_atom": -0.1}, {"order": "parallel spins", "energy_meV_per_magnetic_atom": 0}]}, "ground_state": {"method": "r²SCAN", "program": "dft", "energy_above_hull_meV_per_atom": 0}, "notes_on_the_results": {"notes": ["By their coarse meshes of k-points, the list's energies can be several meV off.", "The lowest orders that were compared lie within 1 meV per magnetic atom of each other, so in this method the crystal would order only below about 10 K, if at all, unless other pairs of spins couple more strongly.", "The magnetic order is undecided, since the lowest states are too close to rank with confidence. One of them has a net moment of 2.0 μB per formula unit, and the values are for another. Spins are opposed in all of the Tc–Tc pairs at 5.32 Å and in all at 6.34 Å. The spins form alternating (001) layers, 3.8 Å apart.", "This is the lowest state found from ten collinear starts. The list's distances and energies, per Tc, are from rougher runs with fewer k-points, on the structure relaxed from parallel spins. With the full k-points, and relaxed only where that promised a gain, this state lies 0.1 meV per Tc below parallel spins. Relaxing this order promised next to no gain, so its structure is the one to which the parallel start relaxed. The list leaves out further states, from 0.0 up.", "Without a U, the gap in r²SCAN of a compound with moments on an open d shell can be several times too narrow."]}}